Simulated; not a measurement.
{"reaction": "MoOF4 + CH3OH → MoO(CH3O)F3 + HF", "what": "Protolysis in the gas: the CH3O of CH3OH takes the place of F on Mo, and that leaves with its H.", "about": "One reaction of two uncharged molecules in the gas. The first is a precursor for atomic layer or chemical vapour deposition, a fragment of one or the product of its earlier exchanges, and the other a co-reactant, etchant, by-product or radical that it may meet. Such reactions run where doses overlap, and are only analogues of those on a surface. The reaction was listed by rule, so the same pair may react faster in another way, and its molecules may never have been made. Each is taken as a monomer, though some, such as BH3 and many of Al's, dimerise. Formulas show which atoms are joined, and no multiple bonds.", "method": {"program": "PySCF 2.15.1, in Gaussian basis sets with density fitting. Elements beyond Kr have scalar-relativistic core potentials, and lighter ones no relativity.", "search": "The learned potential OrbMol-v2 searched each molecule's shapes, conformers and spins. It sought the path from random guesses with the bonds half made, and by drawing the free molecules together, and followed each saddle down on both sides. Isomers of one complex are taken to interconvert freely.", "structures": "The lowest few forms of each molecule and the lowest path's saddles were relaxed in ωB97X-D3(BJ), in def2-TZVP with def2-SVP on C and H. So were that path's intermediates, and the reactants' complex and the deepest one where the potential binds them by over 34 kJ/mol, in one whole spin. That functional also gave the harmonic vibrations (by finite differences), the dipoles, the Mayer bond orders and the Hirshfeld charges, whose free atoms are spherical, spin-restricted Hartree–Fock ones.", "energies": "Single points on those structures in def2-TZVPD, with no counterpoise correction. ωB97M-V is the main method, and each molecule has the spin that is lowest in it. Open shells are unrestricted, and so is a singlet saddle, pair's complex or molecule with a partly filled d shell, where ωB97X-D3(BJ) finds that lower. Those states were tested for stability only in that functional, from which the others start. The d⁰ molecules of Cr, Ru and Os were tested too, unless a doubt says otherwise, but are taken as open shells only where all four functionals prefer that by 8 kJ/mol or more, since exact exchange favours it. Other singlet molecules are restricted and untested. r²SCAN has no exact exchange, and usually puts barriers too low. Spin–orbit coupling is left out, but for the levels of free O, OH and halogen atoms, which are from separate first-order PBE0 runs in our DFT code.", "CCSD(T)": "On restricted Hartree–Fock orbitals with a frozen core, in def2-TZVPP, plus MP2's change on going to def2-QZVPP. It isn't extrapolated to a complete basis. Transition metals' outer s and p shells, and the d shells of Ga to Br and In to I, are correlated in these valence bases with no counterpoise correction, which overbinds their saddles and complexes (by up to 26 kJ/mol, or 39%, in a few tests in MP2).", "thermal_terms": "Ideal gases at 1 bar, of rigid rotors with unscaled harmonic vibrations, each in one conformer. The entropy of modes under about 100 cm⁻¹ is damped by Grimme's formula. All the methods share these terms.", "rates": "Transition-state theory from the free reactants over each saddle, with Eckart's tunnelling. That is in series with their meeting, as hard spheres 5 Å across, and with the products' parting, by detailed balance with such a meeting (or for a single product, with its falling apart at kT/h). They're forward rates, in the limit of high pressure, with any complex in a steady state. An error of 10 kJ/mol changes one eightfold at 300 °C. The shared entropies' error can be tenfold too, and isn't in the spread."}, "known_errors": ["Against measurements on small molecules, ωB97M-V missed three of our five marks. Its reaction enthalpies are off by 7 kJ/mol on average (8%) in 27 cases with no transition metal, which passed, and by 20 (24%) in 14 with one, which missed. Its 16 rates of abstraction are off threefold on average, which passed. Its 12 other rates are off twentyfold, and their changes between like cases by 106%, which missed. The worst are its only two of transition metals: Ti(NMe2)4 with NH3 is ten million times too slow, for no known reason, and Fe(CO)4 with H2, which changes spin, 20,000 times too fast. Its 20 activation energies are off by 7 kJ/mol (42%), which missed. In that order CCSD(T), which lacks that Ti case, is off by 6%, 16%, elevenfold, eightfold and 21%. Four more cases have no calculated rate. Nearly all the rates are of silanes and germanes, and none is of Mo, W, Ru, Rh or Ir, nor of an exchange between centres, a silylation, an addition to an oxo or a transfer of O.", "In 47 random cases with a rate, most of them small, a separate search from other random starts gave one over ten times higher in 1 (2%), by 300,000 times, and over ten times lower in 2.", "DFT refines only the potential's lowest saddle for a stage, unless that fails. "], "molecules": {"MoOF4": {"spin": "singlet", "reacting_bonds": ["Mo–F 1.84 Å, order 0.90"], "charges_e": ["Mo +1.13"], "dipole_D": 0.24, "symmetry_number": 4}, "CH3OH": {"spin": "singlet", "reacting_bonds": ["H–O 0.96 Å, order 0.98"], "dipole_D": 1.78, "symmetry_number": 1}, "MoO(CH3O)F3": {"spin": "singlet", "reacting_bonds": ["Mo–O 1.83 Å, order 1.08"], "charges_e": ["Mo +1.07"], "dipole_D": 3.78, "symmetry_number": 1}, "HF": {"spin": "singlet", "reacting_bonds": ["H–F 0.93 Å, order 0.97"], "dipole_D": 1.9, "symmetry_number": 1}}, "reaction_enthalpy_at_298_K_kJ_mol": {"ωB97M-V": -4.4, "PW6B95-D3(BJ)": -10.5, "PBE0-D3(BJ)": -10.4, "r²SCAN-D4": -6.3, "CCSD(T)": -14.8, "range": "10.4 kJ/mol, 112% of their mean size", "signs": "agree"}, "of_which_zero_point_kJ_mol": -6.1, "reaction_entropy_at_298_K_J_mol_K": -7.0, "ωB97M-V_reaction_free_energy_at_1_bar_kJ_mol": {"100 °C": -1.3, "200 °C": -0.1, "300 °C": 1.1, "400 °C": 2.2}, "paths": [{"whole_spin": "singlet", "tries": 192, "path": "The lowest found. A lower one may exist.", "stages": [{"saddle_between": "the reactants' complex and the products' complex, by descents in DFT", "imaginary_mode_cm-1": "728i", "enthalpy_over_the_free_reactants_at_298_K_kJ_mol": {"ωB97M-V": 4.5, "PW6B95-D3(BJ)": 7.6, "PBE0-D3(BJ)": 3.8, "r²SCAN-D4": -5.1, "CCSD(T)": -3.8, "range": "12.7 kJ/mol, of values near zero", "signs": "differ"}, "of_which_zero_point_kJ_mol": -3.5, "entropy_at_298_K_J_mol_K": -160.4, "parting": ["Mo–F 2.20 Å, order 0.42", "H–O 1.19 Å, order 0.48"], "forming": ["Mo–O 2.03 Å, order 0.68", "H–F 1.18 Å, order 0.45"], "charge_on_the_first_reactants_atoms_e": -0.1, "structure_Å": "Mo 0.00 0.00 0.00; F 1.47 -1.61 -0.33; F -0.98 -1.42 0.62; F 1.38 1.01 -0.70; F 0.59 0.41 1.68; O -1.22 1.05 -0.32; C 0.06 -0.23 -3.08; H 0.97 0.40 -3.12; H -0.83 0.40 -3.20; H 0.10 -0.99 -3.87; O -0.01 -0.90 -1.82; H 0.90 -1.49 -1.35"}], "lowest_complexes_found": [{"what": "the reactants' complex", "enthalpy_over_the_free_reactants_at_298_K_kJ_mol": {"ωB97M-V": -76.9, "PW6B95-D3(BJ)": -72.0, "PBE0-D3(BJ)": -69.0, "r²SCAN-D4": -75.0, "range": "7.9 kJ/mol, 11% of their mean size", "signs": "agree"}, "entropy_at_298_K_J_mol_K": -143.6, "parting": ["Mo–F 1.86 Å, order 0.87", "H–O 0.97 Å, order 0.95"], "forming": ["Mo–O 2.37 Å, order 0.28", "H–F 2.43 Å, order 0.00"], "charge_on_the_first_reactants_atoms_e": -0.17}]}], "rates": {"°C": [100, 200, 300, 400], "log10_rate_constant_cm3_per_molecule_and_s": {"ωB97M-V": [-15.3, -15.0, -14.8, -14.6], "PW6B95-D3(BJ)": [-15.7, -15.4, -15.1, -14.9], "PBE0-D3(BJ)": [-15.2, -14.9, -14.7, -14.6], "r²SCAN-D4": [-14.1, -14.1, -14.0, -13.9], "CCSD(T)": [-14.3, -14.2, -14.1, -14.0], "range": [1.6, 1.3, 1.1, 1.0]}, "ωB97M-V_log10_chance_per_collision": [-5.9, -5.7, -5.5, -5.4], "ωB97M-V_limited_at_300_°C_by": "a saddle", "ωB97M-V_tunnelling_factor_at_the_highest_saddle": [1.4, 1.3, 1.2, 1.1]}, "run_times": ["search over shapes, conformers and spins, with the learned potential OrbMol-v2, 4 runs (2 to 10 atoms): 12 to 39 s each on 4 vCPUs (AMD EPYC).", "ωB97X-D3(BJ) relaxations and vibrations, and single points in four functionals, in PySCF, 2 runs (6 to 10 atoms): 175 to 528 s each on 8 vCPUs (AMD EPYC).", "ωB97X-D3(BJ) relaxations and vibrations, and single points in four functionals, in PySCF, 2 runs (2 to 6 atoms): 10 to 31 s each on 4 vCPUs (AMD EPYC).", "search for a reaction's path, with the learned potential OrbMol-v2, 2 runs (12 atoms): 267 to 567 s each on 16 vCPUs (AMD EPYC).", "ωB97X-D3(BJ) saddle search and vibrations, and single points in four functionals, in PySCF (12 atoms): 1,758 s on 8 vCPUs (Intel Xeon).", "ωB97X-D3(BJ) relaxation of a complex, its vibrations, and single points in four functionals, in PySCF (12 atoms): 891 s on 8 vCPUs (AMD EPYC).", "CCSD(T) in a triple-zeta basis, and MP2 in that and a quadruple-zeta one, in PySCF, 2 runs (10 to 12 atoms): 1,508 to 2,853 s each on 16 vCPUs (AMD EPYC).", "CCSD(T) in a triple-zeta basis, and MP2 in that and a quadruple-zeta one, in PySCF (6 atoms): 485 s on 8 vCPUs (AMD EPYC).", "CCSD(T) in a triple-zeta basis, and MP2 in that and a quadruple-zeta one, in PySCF, 2 runs (2 to 6 atoms): 4 to 21 s each on 4 vCPUs (AMD EPYC)."]}